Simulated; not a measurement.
{"material": "P4₂/nmc HgI₂(001) on P2₁/c ZrO₂(110)", "family": "junctions of semiconductors and insulators", "design": {"substrate": "ZrO2", "film": "HgI2", "fit": 1}, "method": "One abrupt interface between two stoichiometric slabs in vacuum, at 0 K, with the film strained to the substrate. Indices are on the axes of each space group's standard setting. Each crystal was relaxed beforehand in r²SCAN+rVV10 in VASP. The learned potential PET-MAD ranked its faces and endings, and with D3 chose the arrangement, and but for magnetic metals and some other magnets set the film's thinning and inner displacements and each slab's far face, which DFT holds as they are. r²SCAN+rVV10 in our DFT code (PAW, 480 eV, dipole correction) relaxed up to 6 Å on each side of the interface, and the same atoms of each slab alone, for up to three pairs of endings. The values are those of the pair with the highest work of separation less the cost of its two cuts, which is the potential's less what the bare slabs gain in DFT. Band edges are those of the unstrained bulk crystals in HSE06, plus any spin–orbit shift from r²SCAN in VASP, lined up by the atoms' potentials in each slab's middle, and followed to the interface along any field there.", "check_against_measurements": {"summary": "The valence offsets were compared with published measurements on 103 pairs, whatever face was measured, and the conduction offsets on 40, many of them derived from measured gaps. They were 0.91 and 0.93 eV off (root mean square). Half of the valence offsets were within 0.38 eV, but 19 missed by over 1 eV, and the worst by 3.9 eV. Sorted afterwards, those with a face that is said to be made neutral by a partly filled plane, or with a warning of a field, did no better than predicting no change, and those with a gap of over 6 eV were about 1.2 eV off. The work and the dipole are unchecked. About a fifth of the library was added after this comparison: most of its magnets, ordered alloys and semimetals, every crystal of over 24 atoms, and those with Pr, Nd or a noble gas.", "properties": {"valence offset": {"bar": "missed, with a mean error in a change of 0.92 eV, against a bar of 0.35 and 1.76 for predicting no change", "least_change_taken_as_resolved": "0.95 eV"}, "conduction offset": {"bar": "missed, with a mean error in a change of 0.70 eV, against a bar of 0.35 and 1.42 for predicting no change", "least_change_taken_as_resolved": "0.95 eV"}}}, "warnings": ["Nothing tests how far the two crystals would react in time, or whether this interface could be grown. Other faces, endings or oxygen contents can give very different values."], "substrate": {"formula": "ZrO2", "space_group": "P2_1/c", "lattice_lengths_A": [5.141, 5.22, 5.318], "face": "(110)", "cells_in_the_ending": 1, "outer_planes_before_relaxing": "ZrO₃, Zr at 0.5 Å, O at 0.8 Å, O at 1.5 Å", "on_the_relaxed_bare_face": "each element's outermost atom lies at a depth of 0.0 Å for O and 0.4 Å for Zr", "hse06_gap_eV": 5.2, "r2scan_rvv10_gap_without_spin_orbit_coupling_eV": 4.13, "spin_orbit_coupling_included": true, "bare_ionisation_energy_eV": 6.92, "bare_electron_affinity_eV": 1.72}, "film": {"formula": "HgI2", "space_group": "P4_2/nmc", "lattice_lengths_A": [4.403, 4.403, 12.571], "face": "(001)", "cells_in_the_ending": 1, "outer_planes_before_relaxing": "I, Hg at 1.8 Å", "on_the_relaxed_bare_face": "each element's outermost atom lies at a depth of 0.0 Å for I and 1.8 Å for Hg", "note": "The lattice lengths are the unstrained crystal's, and the bare levels the strained film's.", "hse06_gap_eV": 1.77, "r2scan_rvv10_gap_without_spin_orbit_coupling_eV": 1.47, "spin_orbit_coupling_included": true, "bare_ionisation_energy_eV": 6.27, "bare_electron_affinity_eV": 4.5}, "fit": "6 cells of HgI₂(001) on 3 of ZrO₂(110), with [100] along [1-11], in 116.1 Å² and 252 atoms; the film is strained by +2.9% and −3.0% in the plane and +0.1% along its normal", "values": {"valence_offset_eV": 0.51, "conduction_offset_eV": -2.92, "work_of_separation_J_per_m2": 0.33, "shortest_distance_across_A": 3.04, "interface_dipole_eV": -0.13, "alignment": "straddling (type I), with the lower conduction edge in HgI₂ and the higher valence edge in HgI₂"}, "standard_errors": {}, "definitions": {"valence_offset_eV": "The film's valence edge less the substrate's.", "conduction_offset_eV": "The film's conduction edge less the substrate's.", "work_of_separation_J_per_m2": "The energy to part the interface into two relaxed slabs, with the film still strained.", "shortest_distance_across_A": "The shortest distance between an atom of the substrate and one of the film.", "interface_dipole_eV": "How far joining raises the film's levels against the substrate's, from where a common vacuum level puts them."}, "search": ["the learned potential PET-MAD, with D3's dispersion, relaxed 32 placings, and has a work of separation of 0.40 J/m² for this one", "ZrO₂ ends, before relaxing and in one cell of its face, in ZrO₃, Zr at 0.5 Å, O at 0.8 Å, O at 1.5 Å", "HgI₂ ends, before relaxing and in one cell of its face, in I, Hg at 1.8 Å"], "other_endings": [], "bonding": "shortest distance across 3.04 Å (I–O, the film's atom first); contacts within 1.17 times their covalent radii and 0.7 Å of both atoms' shortest: I–Zr 2.6 per nm² at 3.16–3.33 Å", "structure": {"cell_A": [[4.488, 7.28, 0.0], [-11.467, 7.28, 0.0], [0.0, 0.0, 56.0]], "symbols": "O O O Zr Zr O O Zr Zr O O O O O O Zr Zr O O Zr Zr O O O O O O Zr Zr O O Zr Zr O O O O O O Zr Zr O O Zr Zr O O O O O O Zr Zr O O Zr Zr O O O O O O Zr Zr O O Zr Zr O O O O O O Zr Zr O O Zr Zr O O O O O O Zr Zr O O Zr Zr O O O O O O Zr Zr O O Zr Zr O O O O O O Zr Zr O O Zr Zr O O O O O O Zr Zr O O Zr Zr O O O O O O Zr Zr O O Zr Zr O O O O O O Zr Zr O O Zr Zr O O O O O O Zr Zr O O Zr Zr O O O O O O Zr Zr O O Zr Zr O O O I Hg I I Hg I I Hg I I Hg I I Hg I I Hg I I Hg I I Hg I I Hg I I Hg I I Hg I I Hg I I Hg I I Hg I I Hg I I Hg I I Hg I I Hg I I Hg I I Hg I I Hg I I Hg I I Hg I I Hg I", "substrate_atoms": 180, "positions_from_the_learned_potential_A": [[-3.37, 11.45, 7.28], [-5.89, 11.55, 7.34], [-7.55, 7.17, 7.41], [-4.71, 9.86, 7.66], [-9.1, 5.93, 7.78], [-4.84, 7.77, 7.62], [-1.07, 9.55, 8.78], [-2.04, 11.36, 8.91], [-1.21, 7.5, 9.06], [-3.71, 9.99, 9.31], [-6.09, 13.1, 9.37], [-7.94, 5.72, 9.49], [-2.41, 7.93, 10.84], [-5.06, 8.02, 10.92], [-2.05, 10.92, 11.01], [-9.19, 6.25, 11.15], [-3.78, 9.68, 11.35], [-4.71, 11.5, 11.59], [-6.45, 13.25, 12.32], [-1.19, 7.79, 12.63], [-6.45, 11.24, 12.82], [-8.28, 6.59, 12.93], [-5.22, 9.46, 13.04], [-2.56, 9.52, 13.09], [-6.91, 4.42, 14.48], [-5.08, 11.75, 14.54], [-1.19, 7.35, 14.64], [-3.85, 9.97, 14.75], [-8.28, 6.15, 14.94], [-3.85, 7.97, 15.25], [-5.62, 9.71, 15.96], [-6.51, 11.53, 16.27], [-5.62, 7.71, 16.46], [-2.96, 10.33, 16.57], [-5.22, 13.21, 16.68], [-7.05, 5.98, 16.73], [-1.59, 8.16, 18.12], [-4.25, 8.22, 18.17], [-6.51, 11.09, 18.28], [-8.34, 6.44, 18.39], [-2.96, 9.89, 18.58], [-3.85, 11.72, 18.89], [-5.6, 13.47, 19.61], [-5.69, 8.0, 19.88], [-5.6, 11.43, 20.07], [-7.42, 6.77, 20.2], [-4.4, 9.66, 20.29], [-1.74, 9.75, 20.37], [-6.02, 4.68, 21.73], [-4.22, 11.9, 21.8], [-5.74, 7.7, 21.92], [-2.96, 10.19, 22.15], [-7.43, 6.34, 22.3], [-3.06, 8.15, 22.49], [-4.65, 9.94, 23.47], [-5.71, 11.76, 23.4], [-4.76, 7.83, 23.61], [-1.97, 10.57, 23.82], [-8.91, 6.12, 23.87], [-6.12, 6.25, 23.91], [-8.69, 11.45, 7.28], [0.26, 4.27, 7.34], [3.08, 7.17, 7.41], [1.43, 2.59, 7.66], [1.54, 5.93, 7.78], [-10.16, 7.77, 7.62], [-6.39, 9.55, 8.78], [-7.36, 11.36, 8.91], [-6.53, 7.5, 9.06], [-9.03, 9.99, 9.31], [0.06, 5.82, 9.37], [2.69, 5.72, 9.49], [-7.73, 7.93, 10.84], [-10.38, 8.02, 10.92], [-7.37, 10.92, 11.01], [1.44, 6.25, 11.15], [-9.1, 9.68, 11.35], [1.44, 4.22, 11.59], [-0.31, 5.97, 12.32], [-6.51, 7.79, 12.63], [-0.3, 3.96, 12.82], [2.35, 6.59, 12.93], [0.93, 2.19, 13.04], [-7.88, 9.52, 13.09], [-7.74, 11.7, 14.48], [1.07, 4.47, 14.54], [-6.51, 7.35, 14.64], [-9.17, 9.97, 14.75], [2.35, 6.15, 14.94], [-9.17, 7.97, 15.25], [0.53, 2.43, 15.96], [-0.36, 4.26, 16.27], [-10.94, 7.71, 16.46], [-8.28, 10.33, 16.57], [0.93, 5.93, 16.68], [3.59, 5.98, 16.73], [-6.91, 8.16, 18.12], [-9.57, 8.22, 18.17], [-0.36, 3.81, 18.28], [2.3, 6.44, 18.39], [-8.28, 9.89, 18.58], [2.3, 4.44, 18.89], [0.55, 6.19, 19.61], [-11.01, 8.0, 19.89], [0.55, 4.15, 20.07], [3.21, 6.77, 20.2], [-9.73, 9.66, 20.29], [-7.06, 9.74, 20.36], [-6.87, 11.96, 21.7], [1.92, 4.6, 21.81], [-11.09, 7.7, 21.93], [-8.28, 10.17, 22.14], [3.19, 6.33, 22.3], [-8.41, 8.13, 22.46], [1.51, 2.64, 23.52], [0.44, 4.46, 23.4], [-10.09, 7.8, 23.62], [-7.25, 10.51, 23.78], [1.71, 6.11, 23.87], [-6.97, 13.47, 23.91], [-2.54, 4.17, 7.28], [-5.06, 4.27, 7.34], [-2.24, 7.17, 7.41], [-3.88, 2.59, 7.66], [-3.78, 5.93, 7.78], [0.47, 7.77, 7.62], [-0.24, 2.27, 8.78], [-1.21, 4.09, 8.91], [4.11, 7.5, 9.06], [-2.88, 2.71, 9.31], [-5.26, 5.82, 9.37], [-2.62, 5.72, 9.49], [2.91, 7.93, 10.84], [0.26, 8.02, 10.92], [-1.22, 3.64, 11.01], [-3.87, 6.25, 11.15], [-2.95, 2.4, 11.35], [-3.88, 4.22, 11.59], [-5.62, 5.97, 12.32], [-0.36, 0.51, 12.63], [-5.62, 3.96, 12.82], [-2.96, 6.59, 12.93], [0.1, 9.46, 13.04], [-1.73, 2.24, 13.09], [-1.59, 4.42, 14.48], [-4.25, 4.47, 14.54], [4.13, 7.35, 14.64], [-3.02, 2.69, 14.75], [-2.96, 6.15, 14.94], [1.47, 7.97, 15.25], [-0.31, 9.71, 15.96], [-5.68, 4.26, 16.27], [-0.3, 7.71, 16.46], [-2.13, 3.06, 16.57], [-4.39, 5.93, 16.68], [-1.73, 5.98, 16.73], [-0.76, 0.88, 18.12], [1.07, 8.22, 18.17], [-5.68, 3.81, 18.28], [-3.02, 6.44, 18.39], [-2.13, 2.61, 18.58], [-3.02, 4.44, 18.89], [-4.76, 6.18, 19.61], [-0.38, 8.0, 19.88], [-4.77, 4.15, 20.07], [-2.11, 6.77, 20.2], [-3.58, 2.38, 20.29], [-0.92, 2.46, 20.36], [-0.72, 4.66, 21.69], [-3.4, 4.59, 21.84], [-0.44, 7.67, 21.93], [-2.14, 2.88, 22.14], [-2.13, 6.31, 22.3], [2.2, 8.13, 22.46], [-3.84, 2.62, 23.54], [-4.87, 4.47, 23.45], [0.53, 7.79, 23.62], [-1.11, 3.22, 23.78], [-3.6, 6.13, 23.87], [-0.82, 6.15, 23.89], [2.35, 7.56, 48.72], [1.24, 5.73, 46.88], [-8.31, 11.81, 45.18], [2.35, 7.56, 42.54], [-7.21, 13.63, 40.84], [-8.31, 11.8, 39.0], [2.35, 7.56, 36.26], [1.24, 5.74, 34.42], [-8.32, 11.81, 32.71], [2.43, 7.63, 29.98], [-6.87, 13.78, 28.33], [-8.39, 12.02, 26.53], [-5.29, 12.41, 48.72], [-6.41, 10.58, 46.88], [-4.49, 9.38, 45.18], [-5.29, 12.41, 42.54], [-3.39, 11.2, 40.84], [-4.49, 9.37, 39.0], [-5.29, 12.42, 36.26], [-6.41, 10.59, 34.42], [-4.5, 9.38, 32.71], [-5.5, 11.99, 29.95], [-3.44, 10.47, 28.44], [-5.09, 8.9, 26.66], [-1.47, 9.98, 48.72], [-2.58, 8.16, 46.88], [-0.67, 6.95, 45.18], [-1.47, 9.98, 42.54], [0.44, 8.78, 40.84], [-0.66, 6.95, 39.0], [-1.47, 9.99, 36.26], [-2.59, 8.16, 34.42], [-0.67, 6.95, 32.71], [-1.3, 10.07, 30.18], [-3.38, 2.33, 28.58], [-0.69, 8.03, 26.62], [0.11, 3.92, 48.72], [-1.0, 2.09, 46.88], [-10.55, 8.17, 45.18], [0.11, 3.92, 42.54], [-9.45, 9.99, 40.84], [-10.55, 8.16, 39.0], [0.11, 3.92, 36.26], [-1.01, 2.1, 34.42], [-10.56, 8.17, 32.71], [0.28, 3.99, 29.9], [-8.66, 10.2, 28.5], [0.77, 1.28, 26.59], [-7.53, 8.77, 48.72], [-8.65, 6.94, 46.88], [-6.73, 5.74, 45.18], [-7.54, 8.77, 42.54], [-5.63, 7.56, 40.84], [-6.73, 5.73, 39.0], [-7.54, 8.78, 36.26], [-8.65, 6.95, 34.42], [-6.74, 5.74, 32.71], [-7.66, 8.26, 30.07], [-5.64, 6.59, 28.54], [-7.1, 5.23, 26.67], [-3.71, 6.34, 48.72], [-4.83, 4.52, 46.88], [-2.91, 3.31, 45.18], [-3.71, 6.34, 42.54], [-1.81, 5.14, 40.84], [-2.91, 3.31, 39.0], [-3.72, 6.35, 36.26], [-4.83, 4.52, 34.42], [-2.92, 3.31, 32.71], [-3.39, 6.46, 30.06], [-1.0, 5.75, 28.23], [-2.73, 4.07, 26.57]], "relaxed_positions_A": [[-3.37, 11.45, 7.28], [-5.89, 11.55, 7.34], [-7.55, 7.17, 7.41], [-4.71, 9.86, 7.66], [-9.1, 5.93, 7.78], [-4.84, 7.77, 7.62], [-1.07, 9.55, 8.78], [-2.04, 11.36, 8.91], [-1.21, 7.5, 9.06], [-3.71, 9.99, 9.31], [-6.09, 13.1, 9.37], [-7.94, 5.72, 9.49], [-2.41, 7.93, 10.84], [-5.06, 8.02, 10.92], [-2.05, 10.92, 11.01], [-9.19, 6.25, 11.15], [-3.78, 9.68, 11.35], [-4.71, 11.5, 11.59], [-6.45, 13.25, 12.32], [-1.19, 7.79, 12.63], [-6.45, 11.24, 12.82], [-8.28, 6.59, 12.93], [-5.22, 9.46, 13.04], [-2.56, 9.52, 13.09], [-6.91, 4.42, 14.48], [-5.08, 11.75, 14.54], [-1.19, 7.35, 14.64], [-3.85, 9.97, 14.75], [-8.28, 6.15, 14.94], [-3.85, 7.97, 15.25], [-5.62, 9.71, 15.96], [-6.51, 11.53, 16.27], [-5.62, 7.71, 16.46], [-2.96, 10.33, 16.57], [-5.22, 13.21, 16.68], [-7.05, 5.98, 16.73], [-1.59, 8.16, 18.12], [-4.25, 8.22, 18.17], [-6.51, 11.09, 18.28], [-8.34, 6.44, 18.39], [-2.96, 9.89, 18.58], [-3.85, 11.72, 18.89], [-5.6, 13.46, 19.63], [-5.69, 8.0, 19.88], [-5.6, 11.43, 20.06], [-7.42, 6.76, 20.21], [-4.4, 9.66, 20.3], [-1.74, 9.75, 20.37], [-6.02, 4.67, 21.72], [-4.22, 11.89, 21.81], [-5.75, 7.71, 21.92], [-2.95, 10.19, 22.14], [-7.43, 6.33, 22.29], [-3.07, 8.14, 22.45], [-4.61, 9.94, 23.51], [-5.69, 11.75, 23.4], [-4.74, 7.84, 23.59], [-1.93, 10.55, 23.81], [-8.89, 6.11, 23.88], [-6.1, 6.24, 23.92], [-8.69, 11.45, 7.28], [0.26, 4.27, 7.34], [3.08, 7.17, 7.41], [1.43, 2.59, 7.66], [1.54, 5.93, 7.78], [-10.16, 7.77, 7.62], [-6.39, 9.55, 8.78], [-7.36, 11.36, 8.91], [-6.53, 7.5, 9.06], [-9.03, 9.99, 9.31], [0.06, 5.82, 9.37], [2.69, 5.72, 9.49], [-7.73, 7.93, 10.84], [-10.38, 8.02, 10.92], [-7.37, 10.92, 11.01], [1.44, 6.25, 11.15], [-9.1, 9.68, 11.35], [1.44, 4.22, 11.59], [-0.31, 5.97, 12.32], [-6.51, 7.79, 12.63], [-0.3, 3.96, 12.82], [2.35, 6.59, 12.93], [0.93, 2.19, 13.04], [-7.88, 9.52, 13.09], [-7.74, 11.7, 14.48], [1.07, 4.47, 14.54], [-6.51, 7.35, 14.64], [-9.17, 9.97, 14.75], [2.35, 6.15, 14.94], [-9.17, 7.97, 15.25], [0.53, 2.43, 15.96], [-0.36, 4.26, 16.27], [-10.94, 7.71, 16.46], [-8.28, 10.33, 16.57], [0.93, 5.93, 16.68], [3.59, 5.98, 16.73], [-6.91, 8.16, 18.12], [-9.57, 8.22, 18.17], [-0.36, 3.81, 18.28], [2.3, 6.44, 18.39], [-8.28, 9.89, 18.58], [2.3, 4.44, 18.89], [0.55, 6.18, 19.63], [-11.01, 7.99, 19.88], [0.55, 4.14, 20.06], [3.21, 6.76, 20.21], [-9.72, 9.66, 20.3], [-7.06, 9.74, 20.37], [-6.87, 11.95, 21.7], [1.92, 4.59, 21.82], [-11.1, 7.7, 21.93], [-8.27, 10.17, 22.13], [3.2, 6.32, 22.29], [-8.42, 8.13, 22.44], [1.54, 2.64, 23.56], [0.45, 4.46, 23.4], [-10.08, 7.81, 23.6], [-7.21, 10.48, 23.76], [1.74, 6.11, 23.88], [-6.95, 13.47, 23.92], [-2.54, 4.17, 7.28], [-5.06, 4.27, 7.34], [-2.24, 7.17, 7.41], [-3.88, 2.59, 7.66], [-3.78, 5.93, 7.78], [0.47, 7.77, 7.62], [-0.24, 2.27, 8.78], [-1.21, 4.09, 8.91], [4.11, 7.5, 9.06], [-2.88, 2.71, 9.31], [-5.26, 5.82, 9.37], [-2.62, 5.72, 9.49], [2.91, 7.93, 10.84], [0.26, 8.02, 10.92], [-1.22, 3.64, 11.01], [-3.87, 6.25, 11.15], [-2.95, 2.4, 11.35], [-3.88, 4.22, 11.59], [-5.62, 5.97, 12.32], [-0.36, 0.51, 12.63], [-5.62, 3.96, 12.82], [-2.96, 6.59, 12.93], [0.1, 9.46, 13.04], [-1.73, 2.24, 13.09], [-1.59, 4.42, 14.48], [-4.25, 4.47, 14.54], [4.13, 7.35, 14.64], [-3.02, 2.69, 14.75], [-2.96, 6.15, 14.94], [1.47, 7.97, 15.25], [-0.31, 9.71, 15.96], [-5.68, 4.26, 16.27], [-0.3, 7.71, 16.46], [-2.13, 3.06, 16.57], [-4.39, 5.93, 16.68], [-1.73, 5.98, 16.73], [-0.76, 0.88, 18.12], [1.07, 8.22, 18.17], [-5.68, 3.81, 18.28], [-3.02, 6.44, 18.39], [-2.13, 2.61, 18.58], [-3.02, 4.44, 18.89], [-4.76, 6.18, 19.63], [-0.37, 8.0, 19.88], [-4.77, 4.15, 20.07], [-2.11, 6.76, 20.21], [-3.57, 2.38, 20.3], [-0.91, 2.45, 20.37], [-0.73, 4.66, 21.7], [-3.4, 4.58, 21.84], [-0.45, 7.69, 21.93], [-2.13, 2.88, 22.13], [-2.12, 6.31, 22.29], [2.21, 8.12, 22.44], [-3.81, 2.62, 23.56], [-4.86, 4.47, 23.44], [0.55, 7.8, 23.6], [-1.08, 3.2, 23.76], [-3.58, 6.13, 23.88], [-0.8, 6.15, 23.9], [2.28, 7.59, 48.74], [1.17, 5.76, 46.9], [-8.38, 11.84, 45.2], [2.28, 7.59, 42.56], [-7.28, 13.66, 40.86], [-8.38, 11.83, 39.02], [2.28, 7.59, 36.28], [1.16, 5.76, 34.44], [-8.39, 11.83, 32.74], [2.41, 7.69, 29.95], [-6.85, 13.79, 28.25], [-8.47, 12.07, 26.48], [-5.36, 12.44, 48.74], [-6.48, 10.61, 46.9], [-4.56, 9.41, 45.2], [-5.36, 12.44, 42.56], [-3.46, 11.23, 40.86], [-4.56, 9.4, 39.02], [-5.37, 12.44, 36.28], [-6.48, 10.62, 34.44], [-4.57, 9.41, 32.74], [-5.54, 12.05, 29.93], [-3.43, 10.54, 28.35], [-5.1, 8.94, 26.71], [-1.54, 10.01, 48.74], [-2.66, 8.19, 46.9], [-0.74, 6.98, 45.2], [-1.54, 10.01, 42.56], [0.36, 8.81, 40.86], [-0.74, 6.97, 39.02], [-1.54, 10.02, 36.28], [-2.66, 8.19, 34.44], [-0.75, 6.98, 32.74], [-1.37, 10.1, 30.13], [-3.4, 2.31, 28.49], [-0.75, 8.03, 26.6], [0.04, 3.95, 48.74], [-1.08, 2.12, 46.9], [-10.63, 8.2, 45.2], [0.04, 3.95, 42.56], [-9.52, 10.02, 40.86], [-10.62, 8.19, 39.02], [0.04, 3.95, 36.28], [-1.08, 2.12, 34.44], [-10.63, 8.19, 32.74], [0.25, 4.06, 29.86], [-8.51, 10.18, 28.36], [0.72, 1.32, 26.59], [-7.61, 8.8, 48.74], [-8.72, 6.97, 46.9], [-6.8, 5.77, 45.2], [-7.61, 8.8, 42.56], [-5.7, 7.59, 40.86], [-6.8, 5.76, 39.02], [-7.61, 8.8, 36.28], [-8.72, 6.98, 34.44], [-6.81, 5.77, 32.74], [-7.71, 8.29, 30.05], [-5.57, 6.5, 28.44], [-7.2, 5.36, 26.61], [-3.78, 6.37, 48.74], [-4.9, 4.55, 46.9], [-2.98, 3.34, 45.2], [-3.79, 6.37, 42.56], [-1.88, 5.17, 40.86], [-2.98, 3.33, 39.02], [-3.79, 6.38, 36.28], [-4.9, 4.55, 34.44], [-2.99, 3.34, 32.74], [-3.45, 6.46, 30.07], [-0.94, 5.72, 28.1], [-2.83, 4.12, 26.54]], "largest_force_eV_per_A": 0.077}, "run_times": ["structure search with the learned potential PET-MAD and D3 (252 atoms): 515 s on 16 vCPUs (AMD EPYC).", "r²SCAN+rVV10 potentials and edges of a bulk crystal in our DFT code, 2 runs (6 to 12 atoms): 5 to 6 s each on 16 vCPUs (AMD EPYC).", "HSE06 band edges of a bulk crystal in our DFT code, 2 runs (6 to 12 atoms): 7 to 13 s each on 16 vCPUs (AMD EPYC).", "r²SCAN+rVV10 relaxation of a slab in our DFT code, 3 runs (72 to 252 atoms): 73 to 1,784 s each on 16 vCPUs (Intel Xeon).", "r²SCAN+rVV10 single point of a slab in our DFT code (252 atoms): 269 s on 60 vCPUs (Intel Xeon).", "r²SCAN+rVV10 single point of a slab in our DFT code, 2 runs (72 to 180 atoms): 161 to 212 s each on 16 vCPUs (Intel Xeon)."]}